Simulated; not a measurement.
{"material": "I-42m Cu₂CdGeTe₄(110) on Fm-3m SrCl₂(110)", "family": "junctions of semiconductors and insulators", "design": {"substrate": "SrCl2", "film": "Cu2CdGeTe4", "fit": 1}, "method": "One abrupt interface between two stoichiometric slabs in vacuum, at 0 K, with the film strained to the substrate. Indices are on the axes of each space group's standard setting. Each crystal was relaxed beforehand in r²SCAN+rVV10 in VASP. The learned potential PET-MAD ranked its faces and endings, and with D3 chose the arrangement, and but for magnetic metals and some other magnets set the film's thinning and inner displacements and each slab's far face, which DFT holds as they are. r²SCAN+rVV10 in our DFT code (PAW, 480 eV, dipole correction) relaxed up to 6 Å on each side of the interface, and the same atoms of each slab alone, for up to three pairs of endings. The values are those of the pair with the highest work of separation less the cost of its two cuts, which is the potential's less what the bare slabs gain in DFT. Band edges are those of the unstrained bulk crystals in HSE06, plus any spin–orbit shift from r²SCAN in VASP, lined up by the atoms' potentials in each slab's middle, and followed to the interface along any field there.", "check_against_measurements": {"summary": "The valence offsets were compared with published measurements on 103 pairs, whatever face was measured, and the conduction offsets on 40, many of them derived from measured gaps. They were 0.91 and 0.93 eV off (root mean square). Half of the valence offsets were within 0.38 eV, but 19 missed by over 1 eV, and the worst by 3.9 eV. Sorted afterwards, those with a face that is said to be made neutral by a partly filled plane, or with a warning of a field, did no better than predicting no change, and those with a gap of over 6 eV were about 1.2 eV off. The work and the dipole are unchecked. About a fifth of the library was added after this comparison: most of its magnets, ordered alloys and semimetals, every crystal of over 24 atoms, and those with Pr, Nd or a noble gas.", "properties": {"valence offset": {"bar": "missed, with a mean error in a change of 0.92 eV, against a bar of 0.35 and 1.76 for predicting no change", "least_change_taken_as_resolved": "0.95 eV"}, "conduction offset": {"bar": "missed, with a mean error in a change of 0.70 eV, against a bar of 0.35 and 1.42 for predicting no change", "least_change_taken_as_resolved": "0.95 eV"}}}, "known_limit": "Our DFT code often warns that a k-mesh, which is shifted off Γ, lacks the crystal's symmetry. For 107 bulk crystals with that warning, the HSE06 gaps were within 0.1 eV of VASP's. Its effect on the slabs is untested.", "warnings": ["Spin–orbit coupling may close or invert Cu₂CdGeTe₄'s gap, which these edges don't allow for, so they may be out by a few tenths of an eV.", "Nothing tests how far the two crystals would react in time, or whether this interface could be grown. Other faces, endings or oxygen contents can give very different values."], "caution": "Some of these results are doubtful; see the notes after them.", "substrate": {"formula": "SrCl2", "space_group": "Fm-3m", "lattice_lengths_A": [6.962, 6.962, 6.962], "face": "(110)", "cells_in_the_ending": 1, "outer_planes_before_relaxing": "SrCl₂, SrCl₂ at 2.5 Å", "on_the_relaxed_bare_face": "each element's outermost atom lies at a depth of 0.0 Å for Cl and 0.3 Å for Sr", "hse06_gap_eV": 6.65, "r2scan_rvv10_gap_without_spin_orbit_coupling_eV": 5.85, "spin_orbit_coupling_included": true, "bare_ionisation_energy_eV": 7.22, "bare_electron_affinity_eV": 0.57}, "film": {"formula": "Cu2CdGeTe4", "space_group": "I-42m", "lattice_lengths_A": [6.153, 6.153, 11.938], "face": "(110)", "cells_in_the_ending": 1, "outer_planes_before_relaxing": "CuTe, CdGeTe₂ at 2.2 Å (the cut goes through a plane of Cu₂Te₂, and leaves it partly filled, with CuTe)", "on_the_relaxed_bare_face": "each element's outermost atom lies at a depth of 0.0 Å for Te, 0.8 Å for Cu, 2.2 Å for Ge and 2.9 Å for Cd", "note": "The lattice lengths are the unstrained crystal's, and the bare levels the strained film's.", "hse06_gap_eV": 0.53, "r2scan_rvv10_gap_without_spin_orbit_coupling_eV": 0.16, "spin_orbit_coupling_included": true, "bare_ionisation_energy_eV": 5.18, "bare_electron_affinity_eV": 4.65}, "fit": "2 cells of Cu₂CdGeTe₄(110) on 3 of SrCl₂(110), with [1-10] along [1-1-2], in 102.8 Å² and 168 atoms; the film is strained by +1.0% and −2.0% in the plane and +0.1% along its normal", "values": {"valence_offset_eV": 3.2, "conduction_offset_eV": -2.92, "work_of_separation_J_per_m2": 0.32, "shortest_distance_across_A": 2.25, "interface_dipole_eV": 1.17, "alignment": "straddling (type I), with the lower conduction edge in Cu₂CdGeTe₄ and the higher valence edge in Cu₂CdGeTe₄"}, "standard_errors": {}, "definitions": {"valence_offset_eV": "The film's valence edge less the substrate's.", "conduction_offset_eV": "The film's conduction edge less the substrate's.", "work_of_separation_J_per_m2": "The energy to part the interface into two relaxed slabs, with the film still strained.", "shortest_distance_across_A": "The shortest distance between an atom of the substrate and one of the film.", "interface_dipole_eV": "How far joining raises the film's levels against the substrate's, from where a common vacuum level puts them."}, "search": ["the learned potential PET-MAD, with D3's dispersion, relaxed 32 placings, and has a work of separation of 0.34 J/m² for this one", "SrCl₂ ends, before relaxing and in one cell of its face, in SrCl₂, SrCl₂ at 2.5 Å", "Cu₂CdGeTe₄ ends, before relaxing and in one cell of its face, in CuTe, CdGeTe₂ at 2.2 Å (the cut goes through a plane of Cu₂Te₂, and leaves it partly filled, with CuTe)"], "other_endings": [], "bonding": "shortest distance across 2.25 Å (Cu–Cl, the film's atom first); contacts within 1.17 times their covalent radii and 0.7 Å of both atoms' shortest: Cu–Cl 1.9 per nm² at 2.25–2.30 Å, Te–Sr 1.9 per nm² at 3.31–3.39 Å", "structure": {"cell_A": [[4.923, 6.962, 0.0], [-9.846, 6.962, 0.0], [0.0, 0.0, 60.48]], "symbols": "Sr Cl Cl Sr Cl Cl Sr Cl Cl Sr Cl Cl Sr Cl Cl Sr Cl Cl Sr Cl Cl Sr Cl Cl Sr Cl Cl Sr Cl Cl Sr Cl Cl Sr Cl Cl Sr Cl Cl Sr Cl Cl Sr Cl Cl Sr Cl Cl Sr Cl Cl Sr Cl Cl Sr Cl Cl Sr Cl Cl Sr Cl Cl Sr Cl Cl Sr Cl Cl Sr Cl Cl Cu Te Cd Ge Te Te Te Cu Cu Te Cd Ge Te Te Te Cu Cu Te Cd Ge Te Te Te Cu Cu Te Cd Ge Te Te Te Cu Cu Te Cd Ge Te Te Te Cu Cu Te Cd Ge Te Te Te Cu Cu Te Cd Ge Te Te Te Cu Cu Te Cd Ge Te Te Te Cu Cu Te Cd Ge Te Te Te Cu Cu Te Cd Ge Te Te Te Cu Cu Te Cd Ge Te Te Te Cu Cu Te Cd Ge Te Te Te Cu", "substrate_atoms": 72, "positions_from_the_learned_potential_A": [[-2.47, 10.45, 7.61], [-4.93, 12.14, 7.3], [-4.92, 8.75, 7.29], [-4.92, 6.96, 9.72], [-2.46, 8.68, 9.87], [-7.38, 5.25, 9.88], [-2.46, 10.44, 12.3], [-4.92, 12.18, 12.3], [-4.92, 8.7, 12.3], [-4.92, 6.96, 14.76], [-2.46, 8.7, 14.76], [-7.38, 5.22, 14.76], [-2.46, 10.44, 17.22], [-4.92, 12.18, 17.22], [-4.92, 8.7, 17.22], [-4.92, 6.96, 19.68], [-2.46, 8.7, 19.68], [-2.46, 12.18, 19.68], [-2.45, 10.44, 22.06], [-4.95, 12.13, 22.11], [-4.87, 8.69, 22.14], [-4.99, 6.94, 24.39], [-2.6, 8.71, 25.03], [-7.24, 5.24, 24.24], [2.46, 3.48, 7.61], [-0.0, 5.18, 7.3], [-0.0, 1.79, 7.29], [0.0, 0.0, 9.72], [-7.38, 8.68, 9.87], [2.46, 5.25, 9.88], [2.46, 3.48, 12.3], [0.0, 5.22, 12.3], [-0.0, 1.74, 12.3], [0.0, 0.0, 14.76], [-7.38, 8.7, 14.76], [2.46, 5.22, 14.76], [2.46, 3.48, 17.22], [0.0, 5.22, 17.22], [0.0, 1.74, 17.22], [0.0, 0.0, 19.68], [-7.38, 8.7, 19.68], [2.46, 5.22, 19.68], [2.44, 3.47, 22.27], [-0.02, 5.19, 22.11], [-0.07, 1.7, 22.23], [-4.83, 13.82, 24.57], [-7.35, 8.68, 24.74], [2.42, 5.38, 24.57], [-2.47, 3.48, 7.61], [-4.93, 5.18, 7.3], [-0.0, 8.75, 7.29], [0.0, 6.96, 9.72], [2.46, 8.68, 9.87], [-2.46, 5.25, 9.88], [-2.46, 3.48, 12.3], [-4.92, 5.22, 12.3], [0.0, 8.7, 12.3], [-0.0, 6.96, 14.76], [-2.46, 1.74, 14.76], [-2.46, 5.22, 14.76], [-2.46, 3.48, 17.22], [-4.92, 5.22, 17.22], [0.0, 8.7, 17.22], [-0.0, 6.96, 19.68], [-2.46, 1.74, 19.68], [-2.46, 5.22, 19.68], [-2.45, 3.5, 22.13], [-4.9, 5.15, 21.96], [0.04, 8.67, 22.35], [-0.12, 6.8, 24.57], [-2.14, 1.79, 25.34], [-2.63, 5.29, 24.43], [-5.5, 6.81, 52.37], [1.56, 9.04, 53.19], [-4.86, 13.43, 50.3], [0.29, 9.46, 51.02], [2.59, 5.14, 50.75], [0.18, 2.07, 51.22], [1.62, 8.62, 48.88], [-3.28, 9.35, 48.87], [-5.9, 6.1, 48.65], [-3.27, 11.97, 48.57], [0.3, 9.46, 46.55], [-4.63, 12.95, 46.55], [0.1, 1.63, 46.55], [2.69, 5.31, 46.55], [-3.3, 12.01, 44.5], [-5.86, 5.98, 44.37], [-3.39, 9.46, 44.37], [1.63, 8.52, 44.25], [-4.62, 12.95, 42.19], [0.29, 9.47, 42.2], [2.56, 5.11, 42.2], [0.22, 1.82, 42.19], [1.62, 8.52, 40.14], [-3.4, 9.46, 40.02], [-5.85, 5.98, 40.02], [-3.3, 12.0, 39.89], [0.3, 9.46, 37.84], [-4.63, 12.95, 37.84], [0.1, 1.63, 37.84], [2.69, 5.31, 37.84], [-3.3, 12.01, 35.79], [-5.86, 5.98, 35.66], [-3.39, 9.46, 35.66], [1.63, 8.52, 35.54], [-4.62, 12.95, 33.48], [0.29, 9.47, 33.49], [2.56, 5.11, 33.48], [0.22, 1.82, 33.48], [1.64, 8.5, 31.45], [-3.39, 9.5, 31.3], [-5.7, 5.9, 31.15], [-3.22, 12.04, 31.28], [-7.5, 9.83, 29.68], [-4.69, 12.89, 29.28], [-0.02, 1.6, 29.03], [2.61, 5.48, 28.91], [-3.33, 12.3, 27.21], [-1.14, 2.82, 27.03], [1.88, 6.81, 52.37], [-5.83, 9.04, 53.19], [-2.4, 6.47, 50.3], [-7.09, 9.46, 51.02], [-4.79, 5.14, 50.75], [-2.28, 9.04, 51.22], [-5.76, 8.62, 48.88], [-0.82, 2.38, 48.87], [1.49, 6.1, 48.65], [-0.81, 5.01, 48.57], [-7.09, 9.46, 46.55], [-2.17, 5.98, 46.55], [-2.37, 8.6, 46.55], [-4.7, 5.31, 46.55], [-0.84, 5.04, 44.5], [1.53, 5.98, 44.37], [-0.93, 2.5, 44.37], [-5.76, 8.52, 44.25], [-2.16, 5.98, 42.19], [-7.1, 9.47, 42.2], [-4.83, 5.11, 42.2], [-2.24, 8.79, 42.19], [-5.77, 8.52, 40.14], [-0.94, 2.49, 40.02], [1.53, 5.98, 40.02], [-0.84, 5.04, 39.89], [-7.09, 9.46, 37.84], [-2.17, 5.98, 37.84], [-2.37, 8.6, 37.84], [-4.7, 5.31, 37.84], [-0.84, 5.04, 35.79], [1.53, 5.98, 35.66], [-0.93, 2.5, 35.66], [-5.76, 8.52, 35.54], [-2.16, 5.98, 33.48], [-7.1, 9.47, 33.49], [-4.83, 5.11, 33.48], [-2.24, 8.79, 33.48], [-5.76, 8.52, 31.42], [-0.9, 2.5, 31.27], [1.59, 5.88, 31.22], [-0.85, 5.06, 31.26], [0.02, 9.89, 29.68], [-2.12, 6.0, 29.17], [-2.4, 8.64, 29.09], [-4.67, 5.52, 28.8], [-0.43, 5.17, 27.43], [-2.96, 9.86, 26.96]], "relaxed_positions_A": [[-2.47, 10.45, 7.61], [-4.93, 12.14, 7.3], [-4.92, 8.75, 7.29], [-4.92, 6.96, 9.72], [-2.46, 8.68, 9.87], [-7.38, 5.25, 9.88], [-2.46, 10.44, 12.3], [-4.92, 12.18, 12.3], [-4.92, 8.7, 12.3], [-4.92, 6.96, 14.76], [-2.46, 8.7, 14.76], [-7.38, 5.22, 14.76], [-2.46, 10.44, 17.22], [-4.92, 12.18, 17.22], [-4.92, 8.7, 17.22], [-4.92, 6.96, 19.68], [-2.46, 8.7, 19.68], [-2.46, 12.18, 19.68], [-2.45, 10.43, 22.08], [-4.95, 12.12, 22.1], [-4.88, 8.69, 22.13], [-4.99, 6.97, 24.42], [-2.57, 8.77, 24.98], [-7.24, 5.28, 24.21], [2.46, 3.48, 7.61], [-0.0, 5.18, 7.3], [-0.0, 1.79, 7.29], [0.0, 0.0, 9.72], [-7.38, 8.68, 9.87], [2.46, 5.25, 9.88], [2.46, 3.48, 12.3], [0.0, 5.22, 12.3], [0.0, 1.74, 12.3], [0.0, 0.0, 14.76], [-7.38, 8.7, 14.76], [2.46, 5.22, 14.76], [2.46, 3.48, 17.22], [0.0, 5.22, 17.22], [0.0, 1.74, 17.22], [0.0, 0.0, 19.68], [-7.38, 8.7, 19.68], [2.46, 5.22, 19.68], [2.44, 3.47, 22.3], [-0.02, 5.19, 22.11], [-0.06, 1.7, 22.21], [-4.84, 13.82, 24.56], [-7.36, 8.71, 24.74], [2.42, 5.39, 24.57], [-2.47, 3.48, 7.61], [-4.93, 5.18, 7.3], [-0.0, 8.75, 7.29], [0.0, 6.96, 9.72], [2.46, 8.68, 9.87], [-2.46, 5.25, 9.88], [-2.46, 3.48, 12.3], [-4.92, 5.22, 12.3], [0.0, 8.7, 12.3], [0.0, 6.96, 14.76], [-2.46, 1.74, 14.76], [-2.46, 5.22, 14.76], [-2.46, 3.48, 17.22], [-4.92, 5.22, 17.22], [0.0, 8.7, 17.22], [0.0, 6.96, 19.68], [-2.46, 1.74, 19.68], [-2.46, 5.22, 19.68], [-2.45, 3.5, 22.18], [-4.89, 5.15, 21.96], [0.04, 8.67, 22.32], [-0.11, 6.82, 24.57], [-2.16, 1.83, 25.27], [-2.63, 5.33, 24.43], [-5.52, 6.82, 52.36], [1.54, 9.06, 53.18], [-4.88, 13.45, 50.29], [0.28, 9.47, 51.02], [2.57, 5.16, 50.75], [0.16, 2.09, 51.21], [1.6, 8.64, 48.88], [-3.29, 9.36, 48.86], [-5.92, 6.12, 48.65], [-3.28, 11.99, 48.57], [0.28, 9.48, 46.54], [-4.65, 12.96, 46.55], [0.08, 1.65, 46.55], [2.67, 5.32, 46.55], [-3.32, 12.02, 44.49], [-5.88, 5.99, 44.37], [-3.41, 9.48, 44.37], [1.61, 8.54, 44.24], [-4.64, 12.96, 42.19], [0.27, 9.48, 42.19], [2.54, 5.13, 42.19], [0.21, 1.84, 42.19], [1.6, 8.54, 40.14], [-3.41, 9.47, 40.01], [-5.87, 5.99, 40.01], [-3.31, 12.02, 39.89], [0.28, 9.48, 37.83], [-4.65, 12.96, 37.84], [0.08, 1.65, 37.84], [2.67, 5.32, 37.83], [-3.32, 12.02, 35.78], [-5.88, 5.99, 35.66], [-3.41, 9.48, 35.66], [1.61, 8.54, 35.53], [-4.64, 12.96, 33.48], [0.27, 9.48, 33.48], [2.54, 5.13, 33.48], [0.21, 1.84, 33.48], [1.64, 8.5, 31.44], [-3.4, 9.51, 31.3], [-5.72, 5.92, 31.15], [-3.22, 12.04, 31.28], [-7.49, 9.8, 29.65], [-4.68, 12.87, 29.29], [-0.03, 1.59, 29.02], [2.61, 5.47, 28.93], [-3.36, 12.29, 27.2], [-1.11, 2.77, 27.03], [1.86, 6.82, 52.36], [-5.84, 9.06, 53.18], [-2.41, 6.49, 50.29], [-7.11, 9.47, 51.02], [-4.81, 5.16, 50.75], [-2.3, 9.05, 51.21], [-5.78, 8.64, 48.88], [-0.83, 2.4, 48.86], [1.47, 6.12, 48.65], [-0.82, 5.03, 48.57], [-7.1, 9.48, 46.54], [-2.19, 6.0, 46.55], [-2.38, 8.61, 46.55], [-4.72, 5.32, 46.55], [-0.86, 5.06, 44.49], [1.51, 5.99, 44.37], [-0.95, 2.51, 44.37], [-5.78, 8.54, 44.24], [-2.18, 6.0, 42.19], [-7.11, 9.48, 42.19], [-4.84, 5.13, 42.19], [-2.25, 8.8, 42.19], [-5.78, 8.54, 40.14], [-0.95, 2.51, 40.01], [1.51, 5.99, 40.01], [-0.85, 5.06, 39.89], [-7.1, 9.48, 37.83], [-2.19, 6.0, 37.84], [-2.38, 8.61, 37.84], [-4.72, 5.32, 37.83], [-0.86, 5.06, 35.78], [1.51, 5.99, 35.66], [-0.95, 2.51, 35.66], [-5.78, 8.54, 35.53], [-2.18, 6.0, 33.48], [-7.11, 9.48, 33.48], [-4.84, 5.13, 33.48], [-2.25, 8.8, 33.48], [-5.76, 8.52, 31.41], [-0.91, 2.51, 31.26], [1.56, 5.91, 31.22], [-0.85, 5.05, 31.27], [0.01, 9.87, 29.66], [-2.1, 5.99, 29.17], [-2.41, 8.63, 29.09], [-4.67, 5.51, 28.82], [-0.44, 5.15, 27.4], [-2.93, 9.86, 26.97]], "largest_force_eV_per_A": 0.058}, "notes_on_the_results": {"warnings": ["Cu₂CdGeTe₄'s bare levels, and so the dipole, are those of its partly filled plane, and may be far from a real surface's. So may the line-up, where the crystals hardly bond."]}, "run_times": ["structure search with the learned potential PET-MAD and D3 (168 atoms): 401 s on 16 vCPUs (AMD EPYC).", "r²SCAN+rVV10 potentials and edges of a bulk crystal in our DFT code, 2 runs (3 to 8 atoms): 4 to 7 s each on 16 vCPUs (AMD EPYC).", "HSE06 band edges of a bulk crystal in our DFT code, 2 runs (3 to 8 atoms): 5 to 37 s each on 16 vCPUs (AMD EPYC).", "r²SCAN+rVV10 relaxation of a slab in our DFT code, 3 runs (72 to 168 atoms): 35 to 801 s each on 16 vCPUs (Intel Xeon).", "r²SCAN+rVV10 single point of a slab in our DFT code, 3 runs (72 to 168 atoms): 23 to 1,053 s each on 16 vCPUs (AMD EPYC, Intel Xeon)."]}